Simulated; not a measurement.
{"formula": "K2NbSi6O15", "space_group": "P-1", "property": "magnetic ordering temperature, exchange couplings and magnons", "method": {"name": "r²SCAN fit to collinear orders' energies, with a classical Monte Carlo", "program": "The DFT code and UppASD 6.0.2", "known_error": "On insulators in our tests, it came within a quarter of the measured ordering temperature for 8 of 17, and was mostly too high."}, "notes": ["These values belong to the calculated collinear order, which may well not be the real one, and another order would have others.", "The couplings are from the energies of collinear orders, with the relaxed crystal held. 14 runs were made, in cells of up to 48 atoms. The k-meshes have 32 to 40 points.", "The model leaves out anisotropy, which can hold a collinear order against a small gain.", "The Curie–Weiss temperature is much rougher than an ordering temperature, and can have the wrong sign where couplings compete.", "A coupling's neighbours are the number of such pairs that an atom of its first site has, on average.", "With the same couplings, quantum spins S would have mean-field and Curie–Weiss temperatures (S + 1)/S times as large as these classical ones.", "The remaining notes are on the crystal's structure and ground state.", "r²SCAN can choose the wrong magnetic order, or give one to a crystal that really has none."], "caution": "Some of these results are doubtful; see the notes after them.", "values": {"curie_temperature_K": null, "mean_field_temperature_K": null, "curie_weiss_temperature_K": -0.62, "model_keeps_the_order": false, "magnon_bandwidth_meV": null, "mean_spins_with_what_they_induce_μB": {"Nb": 1.0}, "chief_couplings": [{"pair": "Nb–Nb", "distance_Å": 6.96, "neighbours": 2, "J_meV": -0.1}, {"pair": "Nb–Nb", "distance_Å": 7.34, "neighbours": 2, "J_meV": 0.0}, {"pair": "Nb–Nb", "distance_Å": 7.61, "neighbours": 2, "J_meV": 0.01}, {"pair": "Nb–Nb", "distance_Å": 7.95, "neighbours": 2, "J_meV": 0.0}, {"pair": "Nb–Nb", "distance_Å": 8.58, "neighbours": 2, "J_meV": 0.0}, {"pair": "Nb–Nb", "distance_Å": 8.87, "neighbours": 2, "J_meV": 0.0}]}, "structure": {"cell": {"a": 6.961, "b": 7.339, "c": 7.608, "alpha": 100.22, "beta": 105.14, "gamma": 112.51}, "sites": [["K", "2i", 0.2943, 0.7192, 0.8198], ["Nb", "1a", 0, 0, 0], ["Si", "2i", 0.1512, 0.8329, 0.3659], ["Si", "2i", 0.3036, 0.1894, 0.742], ["Si", "2i", 0.3198, 0.5017, 0.3179], ["O", "1h", 0.5, 0.5, 0.5], ["O", "2i", 0.1136, 0.2628, 0.6593], ["O", "2i", 0.1253, 0.275, 0.1951], ["O", "2i", 0.1901, 0.9036, 0.1874], ["O", "2i", 0.2109, 0.6434, 0.3972], ["O", "2i", 0.2776, 0.102, 0.9164], ["O", "2i", 0.2952, 0.0169, 0.5697], ["O", "2i", 0.4543, 0.6069, 0.1872]], "relaxed_in": "r²SCAN", "starting_structure": "a guess, made by putting other elements into another crystal's structure, and relaxing or resizing it with learned potentials"}, "ground_state": {"method": "r²SCAN", "program": "dft", "energy_above_hull_meV_per_atom": 0, "magnetic_order": "ferromagnetic", "kind_of_order_is_decided_in_this_method": false}, "notes_on_the_results": {"notes": ["They are fitted to E = −Σ J e·e over pairs of unit vectors, so a positive J favours parallel spins. There are 6 couplings, out to 8.9 Å, which take in those of longer bonds. The fit misses the energies by 0.00 meV per spin, where those energies span 0.22 meV per spin. One of the orders lies 0.19 meV per spin below the calculated order.", "All of one atom's couplings add up to: Nb −0.16 meV.", "Cooled in UppASD, the model ends in another collinear order, 0.19 meV per spin below this order. In that state the Nb–Nb pairs at 6.96 Å that are parallel in this order have a mean cosine of −1.00, and the Nb–Nb pairs at 7.34 Å that are parallel in this order have a mean cosine of −1.00.", "In a classical Monte Carlo (UppASD) the cooled state orders at 0.33 K, against 0.85 K in mean field. Since that state isn't the collinear order that was calculated, neither of its temperatures is given as a value.", "The remaining notes are on the crystal's structure and ground state.", "The magnetic order is undecided, since the lowest states are too close to rank with confidence.", "Without a U, the gap in r²SCAN of a compound with moments on an open d shell can be several times too narrow."]}, "run_times": {"this_property": ["r²SCAN single point, 14 runs (48 atoms, spin-polarised): from 24 s (32 k-points) to 79 s (36 k-points) on 16 vCPUs (Intel Xeon), summing to 8.0 min.", "UppASD, classical Heisenberg Monte Carlo temperature scan with the model's ground state (1 spin and 6 couplings per cell, supercells of some thousands of spins): 18 s on 16 vCPUs (Intel Xeon).", "Together these used 2.2 vCPU-hours."]}}